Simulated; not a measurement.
{"title": "Diffusion of Ti through Pd₂Si, as an interstitial", "series": ["Guests in Pd₂Si, between the sites", "Ti in silicides, between the sites"], "method": "Plane-wave PAW DFT in our DFT code, in a neutral periodic cell of the ideal crystal, of fixed size, at 0 K, with no zero-point energy or spin–orbit coupling. The learned potential PET-OMat-S 1.0 proposed starting structures, and gives none of the values. r²SCAN relaxed them with quicker settings: a 2×2×2 k-mesh, a smearing of 0.2 eV, coarser grids, larger cores for a host's late metals, and plane waves that fade out around 390 eV. r²SCAN's energies are single points at those structures, on a 6×6×5 mesh (interpolated from a coarser one) with that cutoff at 390 eV and a search for lower electronic and magnetic states, and are extrapolated from a smearing of 0.1 eV to none. PBEsol, RPBE and optB86b-vdW gave single points on the coarse mesh, with spin only where r²SCAN has moments and with those structures stretched to each one's own lattice, and take r²SCAN's correction for the mesh.", "search": "The potential found 11 forms and tried 62 paths between them. r²SCAN then made 16 relaxations, screened the saddles that could matter by single points, and made 10 climbing-image elastic bands, from bent starts. No saddle's vibrations were calculated. The search lets the guest push out a host atom that stays near, but adds no other defect to the ideal crystal. This is diffusion through the perfect lattice, while in a real film grain boundaries are often much faster.", "definitions": "The migration barrier is the highest saddle of the lowest path found on which the guest can travel without end, over the defect's lowest form. The highest saddle over the guest's own element is the solution energy plus the barrier. The guest comes from hexagonal close-packed Ti. A relaxation volume is by how much the defect would swell the crystal at a fixed shape (which the bulk modulus also assumes), and directions are on the conventional cell's three axes.", "known_errors": "Interstitials' barriers in compounds haven't been checked against measurements. In tests, a final mesh 1.6 times as dense moved 9 barriers by 0.01 eV on average (0.4% of their size, and 0.03 eV at most), and 21 vacancies' formation energies by 0.03 eV on average (1.4% of their size, and 0.13 eV at most). Cells of twice the size moved 14 barriers by 0.09 eV on average (3.0% of their size, and 0.39 eV at most), and 12 vacancies' formation energies by 0.07 eV on average (2.3% of their size, and 0.29 eV at most). VASP in our DFT code's place moved 7 barriers by 0.01 eV on average (0.3% of their size, and 0.02 eV at most), and 4 vacancies' formation energies by 0.01 eV on average (0.3% of their size, and 0.02 eV at most). The search can miss a lower path or form. Of 53 routes that a test searched again, twice as hard and with other potentials, 4 ended with a saddle or a resting form over 0.1 eV lower, and 2 with one that much higher, by up to 23% of the barrier. ", "host": {"name": "Pd₂Si", "structure": "Fe₂P type", "space_group": "P-62m (189)", "r²SCAN lattice constants, Å": [6.468, 6.468, 3.505], "r²SCAN bulk modulus, GPa": 194, "supercell": "108 sites, at least 11.2 Å from their images", "formation energy, eV per atom": {"r²SCAN": -0.69, "PBEsol": -0.76, "RPBE": -0.66, "optB86b-vdW": -0.67}, "r²SCAN mean Bader charges, e": {"Pd": -0.39, "Si": 0.78}, "r²SCAN chemical potentials, in eV from the pure elements'": {"Pd-rich": {"Pd": 0.0, "Si": -2.08}, "Si-rich": {"Pd": -1.04, "Si": 0.0}}}, "values": {"migration barrier, eV": {"r²SCAN": 2.45, "PBEsol": 2.6, "RPBE": 2.19, "optB86b-vdW": 2.45}, "solution energy, eV": {"r²SCAN": 0.05, "PBEsol": 0.22, "RPBE": 0.05, "optB86b-vdW": 0.11}, "highest saddle over the guest's own element, eV": {"r²SCAN": 2.5, "PBEsol": 2.82, "RPBE": 2.24, "optB86b-vdW": 2.57}, "directions": "That barrier is for travel along [0 0 1] or any equivalent.", "migration barrier in all three dimensions (an upper bound), eV": {"r²SCAN": 3.62, "PBEsol": 3.77, "RPBE": 3.32, "optB86b-vdW": 3.51}, "agreement": "r²SCAN, PBEsol, RPBE and optB86b-vdW put the migration barrier from 2.19 to 2.60 eV, a spread of 17% of r²SCAN's value."}, "rates": {"about": "Each is log₁₀ of a rate in s⁻¹, as ν exp(−E/kT) with that functional's energy. ν is 3 THz, the frequency in a sine-shaped well of the limiting hop's r²SCAN height, length and mass. That leaves out the entropy and the number of equivalent hops, which can add two or more decades, and an error of 0.1 eV is 0.75 decades at 400 °C.", "one interstitial's passages over the highest saddle": {"100 °C": {"r²SCAN": -20.6, "PBEsol": -22.7, "RPBE": -17.1, "optB86b-vdW": -20.7}, "400 °C": {"r²SCAN": -5.9, "PBEsol": -7.0, "RPBE": -3.9, "optB86b-vdW": -5.9}, "800 °C": {"r²SCAN": 1.0, "PBEsol": 0.3, "RPBE": 2.2, "optB86b-vdW": 0.9}}}, "the lowest form, in r²SCAN": {"form": "The guest lies off the sites, 1.75 Å from the nearest. Empty or shared sites: Si (1.8 Å from the guest), Si (1.8 Å from the guest). An atom of Si (2.6 Å from the guest) lies off the sites, 2.39 Å from an atom of Pd. An atom of Si (2.6 Å from the guest) lies off the sites, 2.39 Å from an atom of Pd.", "guest's nearest atoms' distances, Å": {"Pd": [2.46, 2.46, 2.47, 2.91, 2.91, 2.91, 2.91, 2.92, 2.92], "Si": [2.58, 2.58]}, "guest's Bader charge, e": 1.4, "guest's Bader volume, Å³": 9.7, "guest's moment, μB": 0.0, "relaxation volume, Å³": 18.0, "atoms around the guest (x y z from it, Å)": "Pd 2.38 -0.60 0.00; Pd -1.73 -1.76 0.00; Pd -0.67 2.37 0.00; Si -0.01 0.00 2.58; Si -0.01 0.00 -2.58; Pd 0.79 -2.17 1.77; Pd 0.79 -2.17 -1.77; Pd 1.48 1.78 1.76; Pd 1.48 1.78 -1.77; Pd -2.29 0.41 1.76; Pd -2.29 0.41 -1.76"}, "the highest saddle, in r²SCAN": {"on a hop in which": "an atom of Si moves 2.8 Å, the guest moves 2.09 Å, an atom of Pd moves 1.89 Å and an atom of Pd moves 1.86 Å", "guest's nearest atoms' distances, Å": {"Pd": [2.35, 2.61, 2.68, 2.91, 2.92, 2.93], "Si": [2.48, 2.65, 2.77]}, "guest's Bader charge, e": 1.46, "guest's Bader volume, Å³": 9.9, "guest's moment, μB": 0.0, "relaxation volume, Å³": 28.2, "atoms around the guest (x y z from it, Å)": "Pd -2.25 -0.61 0.29; Si 2.06 1.38 -0.20; Pd 1.88 -1.01 -1.51; Si 0.93 1.27 2.13; Pd -1.53 1.62 -1.49; Si 1.01 -2.56 0.25; Pd -0.72 -2.40 -1.48; Pd 1.85 -1.02 2.01; Pd -1.46 1.59 1.98; Pd 0.28 3.05 0.18; Si -2.22 -0.58 -2.16; Pd -0.73 -2.41 1.99; Pd -0.15 -0.22 -3.25"}, "path": {"about": "Energies here are r²SCAN's with the quicker settings, over form A, which is the lowest with the final ones. These hops can be repeated without end, and each round advances the guest by 7.01 Å along [0 0 1] on average.", "forms": {"A": {"energy, eV": 0.0, "form": "The guest lies off the sites, 1.75 Å from the nearest. Empty or shared sites: Si (1.8 Å from the guest), Si (1.8 Å from the guest). An atom of Si (2.6 Å from the guest) lies off the sites, 2.39 Å from an atom of Pd. An atom of Si (2.6 Å from the guest) lies off the sites, 2.39 Å from an atom of Pd."}, "B": {"energy, eV": 1.8, "form": "The guest is on a site of Si, 0.34 Å from its centre. Empty or shared site: Si (3.7 Å from the guest). An atom of Si (2.5 Å from the guest) stands on a site of Pd. An atom of Si (3.8 Å from the guest) lies off the sites, 2.4 Å from an atom of Pd. An atom of Pd (3.8 Å from the guest) lies off the sites, 2.26 Å from an atom of Si."}, "C": {"energy, eV": 0.28, "form": "The guest is on a site of Pd, 0.42 Å from its centre. An atom of Pd lies off the sites, 2.36 Å from the guest."}}, "hops": [{"from": "A", "to": "B", "in which": "an atom of Si moves 2.21 Å, the guest moves 2.08 Å and an atom of Pd moves 1.64 Å", "top, eV": 1.83}, {"from": "B", "to": "C", "in which": "an atom of Si moves 2.8 Å, the guest moves 2.09 Å, an atom of Pd moves 1.89 Å and an atom of Pd moves 1.86 Å", "top, eV": 2.44}, {"from": "C", "to": "B", "in which": "an atom of Si moves 2.8 Å, the guest moves 2.09 Å, an atom of Pd moves 1.89 Å and an atom of Pd moves 1.86 Å", "top, eV": 2.44}, {"from": "B", "to": "A", "in which": "an atom of Si moves 2.21 Å, the guest moves 2.08 Å and an atom of Pd moves 1.64 Å", "top, eV": 1.83}]}, "run_times": ["r²SCAN relaxation of the perfect supercell, in our DFT code (108 atoms): 83 s on 16 vCPUs (AMD EPYC).", "r²SCAN single points at the full cutoff, on the fine mesh with a search for lower electronic states, and on the coarse mesh, in our DFT code, 5 runs (108 to 109 atoms): 24 to 39 s each on one H100.", "single points in PBEsol, RPBE, optB86b-vdW, in our DFT code, 2 runs (108 to 109 atoms): 11 to 32 s each on one H100.", "relaxations of a reference crystal or molecule in each functional, in our DFT code, 8 runs (1 to 9 atoms): 5 to 43 s each on 8 vCPUs (AMD EPYC, Intel Xeon).", "a search for forms and paths with the learned potential PET-OMat-S 1.0, which only proposes structures, 2 runs (109 atoms): 821 to 1,008 s each on 8 vCPUs (AMD EPYC, Intel Xeon).", "a stretch of the search for the lowest path, which is many r²SCAN relaxations and elastic bands, in our DFT code (109 atoms): 1,443 s on one H100."]}